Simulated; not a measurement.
{"formula": "Ra2YOsO6", "space_group": "Fm-3m", "property": "Bader charges", "method": {"name": "r²SCAN, with Bader's analysis of the density", "program": "our DFT code", "known_error": "In our tests on over 100 crystals, our DFT code's and VASP's mean charges of an element differed by 0.01 e in the median, and by about 0.3 e at most, in perchlorates, where our DFT code's match a calculation with all the electrons."}, "notes": ["A Bader charge is not an oxidation state: in a salt it's usually smaller, and in an alloy it also counts how the atoms share the space.", "Our own script averages the atoms' charges, and gives any maximum of the density on a bond between two like atoms of a non-metal or metalloid to those atoms.", "The values leave out spin–orbit coupling.", "The remaining notes are on the crystal's structure and ground state.", "Nearly all the compounds of Ra from which the hull is built are copies of like elements' compounds, so a missing competing phase is likelier than usual.", "The magnetic orders were compared without spin–orbit coupling, which is strong on Os, and can change which is lowest.", "r²SCAN can choose the wrong magnetic order, or give one to a crystal that really has none."], "caution": "The crystal's structure or ground state is in some doubt; see the notes after the results.", "structure": {"cell": {"a": 8.456}, "sites": [["Ra", "8c", 0.25, 0.25, 0.25], ["Y", "4a", 0, 0, 0], ["Os", "4b", 0.5, 0.5, 0.5], ["O", "24e", 0.266, 0, 0]], "relaxed_in": "r²SCAN", "starting_structure": "a guess, made by putting other elements into another crystal's structure, with its cell estimated from like compounds, by learned potentials and a fit to DFT's volumes"}, "values": {"mean_charges_e": {"Ra": 1.61, "Y": 2.19, "Os": 2.32, "O": -1.29}, "mean_basin_volumes_Å3": {"Ra": 24.9, "Y": 12.0, "Os": 10.6, "O": 13.1}}, "ground_state": {"method": "r²SCAN", "program": "our DFT code", "energy_above_hull_meV_per_atom": 0, "magnetic_order": "antiferromagnetic"}, "notes_on_the_results": {"notes": ["The remaining notes are on the crystal's structure and ground state.", "Without a U, the gap in r²SCAN of a compound with moments on an open d shell can be several times too narrow."]}, "run_times": {"this_property": ["Our DFT code, r²SCAN single point with Bader charges (20 atoms, 150 k-points, spin-polarised): 15 s on 16 vCPUs (Intel Xeon)."]}}